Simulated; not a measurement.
{"series": "On bare rutile SnO₂(110), a reagent hands one F to one Sn atom, while the rest of it bonds to an O atom", "what_changes": "the reagent", "about": "These values are gathered from the members' own records, and the series may have further members that aren't given here. A pair of members is compared in the methods that have both. The methods disagree on it if two put it in opposite orders, each by more than any stated margin, and it's otherwise too close to tell if one is within that margin. Signs are counted likewise. A percentage is null where the mean size is within the margin. Agreement between methods doesn't show that they're right.", "quantities": [{"quantity": "the barrier from the lowest earlier minimum on the surface to the saddle, in eV", "methods_and_checks": ["A model of a step in thermal atomic layer etching. Materials and reagents are varied systematically, so this pair needn't be a known or workable etch. A star marks what is bound to the surface. Each gas is the one written molecule, though some would condense or form dimers, as those of Al and Ga do strongly. Plane-wave PAW DFT on slabs in the DFT code, with no zero-point terms. A learned potential proposed the structures, r²SCAN+rVV10 converged them, and any other method is a single point on those. This sort of step hasn't been checked against measurements on surfaces. RPBE has no dispersion term, so can put a state that dispersion binds, as it does a large adsorbed molecule, far too high. The methods' agreement is therefore also counted without it. A search with twice the effort and another seed led DFT to a highest saddle or a product over 0.1 eV lower in 8 of 28 repeated cases (by up to 1.19 eV), and to another sort of outcome in 3. On bare oxides alone, it found a lower one in 4 of 7. Products in which the halogen has also taken the site of one of the surface's O weren't sought, so the series leave out the few that turned up. "], "members": [{"member": "BF₃", "note": "O* + BF₃ → O–BF₂* + F*. B goes to a bridging O that isn't bonded to that Sn atom. No saddle was found on its path, and the barrier is unknown."}, {"member": "CF₄", "note": "O* + CF₄ → O–CF₃* + F*. C goes to a bridging O that isn't bonded to that Sn atom. Its own record lists a doubt.", "r²SCAN+rVV10": 1.83, "HSE06-D3(BJ)": 2.09, "rev-vdW-DF2": 1.79, "RPBE": 1.92, "ωB97M-V": 1.98}, {"member": "COF₂", "note": "O* + COF₂ → O–COF* + F*. C goes to a bridging O that isn't bonded to that Sn atom. Another pose relaxed to a reacted state, so there may be an easier way. The C–O bond is already made at the path's start, so its saddle is only a later part's, and an earlier one may lie higher. Its own record lists a doubt.", "r²SCAN+rVV10": 0.79, "HSE06-D3(BJ)": 0.96, "rev-vdW-DF2": 0.69, "RPBE": 0.8, "ωB97M-V": 0.89}, {"member": "MoF₆", "note": "O* + MoF₆ → O–MoF₅* + F*. Mo goes to a bridging O that isn't bonded to that Sn atom. The Mo–O bond is already made at the path's start, and its forming may have a barrier. Its path's highest saddle is another motion's."}, {"member": "NbF₅", "note": "O* + NbF₅ → O–NbF₄* + F*. Nb goes to a bridging O of the same Sn atom. The ligand lands beside the reacting atom. Its path's highest saddle is another motion's."}, {"member": "PF₅", "note": "O* + PF₅ → O–PF₄* + F*. P goes to a bridging O that isn't bonded to that Sn atom. The P–O bond forms before the path's start. Any barrier on the way into that adduct is unknown. Its path's highest saddle is another motion's."}, {"member": "SF₄", "note": "O* + SF₄ → O–SF₃* + F*. S goes to a bridging O that isn't bonded to that Sn atom. A path with no barrier was found."}, {"member": "SiF₄", "note": "O* + SiF₄ → O–SiF₃* + F*. Si goes to a bridging O that isn't bonded to that Sn atom. The Si–O bond forms before the path's start. Any barrier on the way into that adduct is unknown. Its own record lists a doubt.", "r²SCAN+rVV10": 0.01, "HSE06-D3(BJ)": 0.0, "rev-vdW-DF2": 0.0, "RPBE": 0.0, "ωB97M-V": 0.0}, {"member": "TiF₄", "note": "O* + TiF₄ → O–TiF₃* + F*. Ti goes to a bridging O that isn't bonded to that Sn atom. The Ti–O bond is already made at the path's start, and its forming may have a barrier. Its path's highest saddle is another motion's."}], "agreement": {"margin": 0.03, "all methods but RPBE": {"on_each_member's_sign": {"agree": 2, "disagree": 0, "too_close_to_tell": 1}, "on_each_pair's_order": {"agree": 3, "disagree": 0}}, "all methods": {"on_each_member's_sign": {"agree": 2, "disagree": 0, "too_close_to_tell": 1}, "on_each_pair's_order": {"agree": 3, "disagree": 0}}, "HSE06-D3(BJ) against r²SCAN+rVV10": {"on_each_member's_sign": {"agree": 2, "disagree": 0, "too_close_to_tell": 1}, "on_each_pair's_order": {"agree": 3, "disagree": 0}, "mean_difference": 0.14, "mean_absolute_difference_as_percent_of_the_mean_size": 16.7, "mean_absolute_difference_in_changes_between_members_as_percent_of_their_mean_size": 14.8}, "rev-vdW-DF2 against r²SCAN+rVV10": {"on_each_member's_sign": {"agree": 2, "disagree": 0, "too_close_to_tell": 1}, "on_each_pair's_order": {"agree": 3, "disagree": 0}, "mean_difference": -0.05, "mean_absolute_difference_as_percent_of_the_mean_size": 5.7, "mean_absolute_difference_in_changes_between_members_as_percent_of_their_mean_size": 4.9}, "ωB97M-V against r²SCAN+rVV10": {"on_each_member's_sign": {"agree": 2, "disagree": 0, "too_close_to_tell": 1}, "on_each_pair's_order": {"agree": 3, "disagree": 0}, "mean_difference": 0.08, "mean_absolute_difference_as_percent_of_the_mean_size": 9.9, "mean_absolute_difference_in_changes_between_members_as_percent_of_their_mean_size": 8.8}, "RPBE against r²SCAN+rVV10": {"on_each_member's_sign": {"agree": 2, "disagree": 0, "too_close_to_tell": 1}, "on_each_pair's_order": {"agree": 3, "disagree": 0}, "mean_difference": 0.03, "mean_absolute_difference_as_percent_of_the_mean_size": 4.2, "mean_absolute_difference_in_changes_between_members_as_percent_of_their_mean_size": 5.5}}}, {"quantity": "the largest rise on the whole way from the reactants to the products, any desorption included, in eV", "methods_and_checks": ["A model of a step in thermal atomic layer etching. Materials and reagents are varied systematically, so this pair needn't be a known or workable etch. A star marks what is bound to the surface. Each gas is the one written molecule, though some would condense or form dimers, as those of Al and Ga do strongly. Plane-wave PAW DFT on slabs in the DFT code, with no zero-point terms. A learned potential proposed the structures, r²SCAN+rVV10 converged them, and any other method is a single point on those. This sort of step hasn't been checked against measurements on surfaces. RPBE has no dispersion term, so can put a state that dispersion binds, as it does a large adsorbed molecule, far too high. The methods' agreement is therefore also counted without it. A search with twice the effort and another seed led DFT to a highest saddle or a product over 0.1 eV lower in 8 of 28 repeated cases (by up to 1.19 eV), and to another sort of outcome in 3. On bare oxides alone, it found a lower one in 4 of 7. Products in which the halogen has also taken the site of one of the surface's O weren't sought, so the series leave out the few that turned up. "], "members": [{"member": "BF₃", "note": "O* + BF₃ → O–BF₂* + F*. B goes to a bridging O that isn't bonded to that Sn atom. No saddle was found on its path, and the barrier is unknown."}, {"member": "CF₄", "note": "O* + CF₄ → O–CF₃* + F*. C goes to a bridging O that isn't bonded to that Sn atom. Its own record lists a doubt.", "r²SCAN+rVV10": 1.83, "HSE06-D3(BJ)": 2.09, "rev-vdW-DF2": 1.79, "RPBE": 2.15, "ωB97M-V": 1.98}, {"member": "COF₂", "note": "O* + COF₂ → O–COF* + F*. C goes to a bridging O that isn't bonded to that Sn atom. Another pose relaxed to a reacted state, so there may be an easier way. The C–O bond is already made at the path's start, so its saddle is only a later part's, and an earlier one may lie higher. Its own record lists a doubt.", "r²SCAN+rVV10": 0.79, "HSE06-D3(BJ)": 0.96, "rev-vdW-DF2": 0.69, "RPBE": 0.8, "ωB97M-V": 0.89}, {"member": "MoF₆", "note": "O* + MoF₆ → O–MoF₅* + F*. Mo goes to a bridging O that isn't bonded to that Sn atom. The Mo–O bond is already made at the path's start, and its forming may have a barrier. Its path's highest saddle is another motion's."}, {"member": "NbF₅", "note": "O* + NbF₅ → O–NbF₄* + F*. Nb goes to a bridging O of the same Sn atom. The ligand lands beside the reacting atom. Its path's highest saddle is another motion's."}, {"member": "PF₅", "note": "O* + PF₅ → O–PF₄* + F*. P goes to a bridging O that isn't bonded to that Sn atom. The P–O bond forms before the path's start. Any barrier on the way into that adduct is unknown. Its path's highest saddle is another motion's."}, {"member": "SF₄", "note": "O* + SF₄ → O–SF₃* + F*. S goes to a bridging O that isn't bonded to that Sn atom. No saddle was found on its path. Its own record lists a doubt.", "r²SCAN+rVV10": 0.0}, {"member": "SiF₄", "note": "O* + SiF₄ → O–SiF₃* + F*. Si goes to a bridging O that isn't bonded to that Sn atom. The Si–O bond forms before the path's start. Any barrier on the way into that adduct is unknown. Its own record lists a doubt.", "r²SCAN+rVV10": 0.01, "HSE06-D3(BJ)": 0.0, "rev-vdW-DF2": 0.0, "RPBE": 0.25, "ωB97M-V": 0.0}, {"member": "TiF₄", "note": "O* + TiF₄ → O–TiF₃* + F*. Ti goes to a bridging O that isn't bonded to that Sn atom. The Ti–O bond is already made at the path's start, and its forming may have a barrier. Its path's highest saddle is another motion's."}], "agreement": {"margin": 0.03, "all methods but RPBE": {"on_each_member's_sign": {"agree": 2, "disagree": 0, "too_close_to_tell": 1}, "on_each_pair's_order": {"agree": 3, "disagree": 0}}, "all methods": {"on_each_member's_sign": {"agree": 2, "disagree": 0, "too_close_to_tell": 1}, "on_each_pair's_order": {"agree": 3, "disagree": 0}}, "HSE06-D3(BJ) against r²SCAN+rVV10": {"on_each_member's_sign": {"agree": 2, "disagree": 0, "too_close_to_tell": 1}, "on_each_pair's_order": {"agree": 3, "disagree": 0}, "mean_difference": 0.14, "mean_absolute_difference_as_percent_of_the_mean_size": 16.7, "mean_absolute_difference_in_changes_between_members_as_percent_of_their_mean_size": 14.8}, "rev-vdW-DF2 against r²SCAN+rVV10": {"on_each_member's_sign": {"agree": 2, "disagree": 0, "too_close_to_tell": 1}, "on_each_pair's_order": {"agree": 3, "disagree": 0}, "mean_difference": -0.05, "mean_absolute_difference_as_percent_of_the_mean_size": 5.7, "mean_absolute_difference_in_changes_between_members_as_percent_of_their_mean_size": 4.9}, "ωB97M-V against r²SCAN+rVV10": {"on_each_member's_sign": {"agree": 2, "disagree": 0, "too_close_to_tell": 1}, "on_each_pair's_order": {"agree": 3, "disagree": 0}, "mean_difference": 0.08, "mean_absolute_difference_as_percent_of_the_mean_size": 9.9, "mean_absolute_difference_in_changes_between_members_as_percent_of_their_mean_size": 8.8}, "RPBE against r²SCAN+rVV10": {"on_each_member's_sign": {"agree": 2, "disagree": 0, "too_close_to_tell": 1}, "on_each_pair's_order": {"agree": 3, "disagree": 0}, "mean_difference": 0.19, "mean_absolute_difference_as_percent_of_the_mean_size": 21.7, "mean_absolute_difference_in_changes_between_members_as_percent_of_their_mean_size": 17.0}}}, {"quantity": "the saddle's energy from the gas, in eV", "methods_and_checks": ["A model of a step in thermal atomic layer etching. Materials and reagents are varied systematically, so this pair needn't be a known or workable etch. A star marks what is bound to the surface. Each gas is the one written molecule, though some would condense or form dimers, as those of Al and Ga do strongly. Plane-wave PAW DFT on slabs in the DFT code, with no zero-point terms. A learned potential proposed the structures, r²SCAN+rVV10 converged them, and any other method is a single point on those. This sort of step hasn't been checked against measurements on surfaces. RPBE has no dispersion term, so can put a state that dispersion binds, as it does a large adsorbed molecule, far too high. The methods' agreement is therefore also counted without it. A search with twice the effort and another seed led DFT to a highest saddle or a product over 0.1 eV lower in 8 of 28 repeated cases (by up to 1.19 eV), and to another sort of outcome in 3. On bare oxides alone, it found a lower one in 4 of 7. Products in which the halogen has also taken the site of one of the surface's O weren't sought, so the series leave out the few that turned up. "], "members": [{"member": "BF₃", "note": "O* + BF₃ → O–BF₂* + F*. B goes to a bridging O that isn't bonded to that Sn atom. No saddle was found on its path, and the barrier is unknown."}, {"member": "CF₄", "note": "O* + CF₄ → O–CF₃* + F*. C goes to a bridging O that isn't bonded to that Sn atom. Its own record lists a doubt.", "r²SCAN+rVV10": 1.36, "HSE06-D3(BJ)": 1.78, "rev-vdW-DF2": 1.51, "RPBE": 2.15, "ωB97M-V": 1.5}, {"member": "COF₂", "note": "O* + COF₂ → O–COF* + F*. C goes to a bridging O that isn't bonded to that Sn atom. Another pose relaxed to a reacted state, so there may be an easier way. The C–O bond is already made at the path's start, so its saddle is only a later part's, and an earlier one may lie higher. Its own record lists a doubt.", "r²SCAN+rVV10": -0.95, "HSE06-D3(BJ)": -0.67, "rev-vdW-DF2": -0.62, "RPBE": 0.37, "ωB97M-V": -0.9}, {"member": "MoF₆", "note": "O* + MoF₆ → O–MoF₅* + F*. Mo goes to a bridging O that isn't bonded to that Sn atom. The Mo–O bond is already made at the path's start, and its forming may have a barrier. Its path's highest saddle is another motion's."}, {"member": "NbF₅", "note": "O* + NbF₅ → O–NbF₄* + F*. Nb goes to a bridging O of the same Sn atom. The ligand lands beside the reacting atom. Its path's highest saddle is another motion's."}, {"member": "PF₅", "note": "O* + PF₅ → O–PF₄* + F*. P goes to a bridging O that isn't bonded to that Sn atom. The P–O bond forms before the path's start. Any barrier on the way into that adduct is unknown. Its path's highest saddle is another motion's."}, {"member": "SF₄", "note": "O* + SF₄ → O–SF₃* + F*. S goes to a bridging O that isn't bonded to that Sn atom. A path with no barrier was found."}, {"member": "SiF₄", "note": "O* + SiF₄ → O–SiF₃* + F*. Si goes to a bridging O that isn't bonded to that Sn atom. The Si–O bond forms before the path's start. Any barrier on the way into that adduct is unknown. Its own record lists a doubt.", "r²SCAN+rVV10": -0.97, "HSE06-D3(BJ)": -0.89, "rev-vdW-DF2": -0.6, "RPBE": 0.24, "ωB97M-V": -1.0}, {"member": "TiF₄", "note": "O* + TiF₄ → O–TiF₃* + F*. Ti goes to a bridging O that isn't bonded to that Sn atom. The Ti–O bond is already made at the path's start, and its forming may have a barrier. Its path's highest saddle is another motion's."}], "agreement": {"margin": 0.03, "all methods but RPBE": {"on_each_member's_sign": {"agree": 3, "disagree": 0}, "on_each_pair's_order": {"agree": 2, "disagree": 0, "too_close_to_tell": 1}}, "all methods": {"on_each_member's_sign": {"agree": 1, "disagree": 2}, "on_each_pair's_order": {"agree": 2, "disagree": 0, "too_close_to_tell": 1}}, "HSE06-D3(BJ) against r²SCAN+rVV10": {"on_each_member's_sign": {"agree": 3, "disagree": 0}, "on_each_pair's_order": {"agree": 2, "disagree": 0, "too_close_to_tell": 1}, "mean_difference": 0.26, "mean_absolute_difference_as_percent_of_the_mean_size": 23.8, "mean_absolute_difference_in_changes_between_members_as_percent_of_their_mean_size": 14.6}, "rev-vdW-DF2 against r²SCAN+rVV10": {"on_each_member's_sign": {"agree": 3, "disagree": 0}, "on_each_pair's_order": {"agree": 2, "disagree": 0, "too_close_to_tell": 1}, "mean_difference": 0.283, "mean_absolute_difference_as_percent_of_the_mean_size": 25.9, "mean_absolute_difference_in_changes_between_members_as_percent_of_their_mean_size": 9.4}, "ωB97M-V against r²SCAN+rVV10": {"on_each_member's_sign": {"agree": 3, "disagree": 0}, "on_each_pair's_order": {"agree": 2, "disagree": 0, "too_close_to_tell": 1}, "mean_difference": 0.0533, "mean_absolute_difference_as_percent_of_the_mean_size": 6.7, "mean_absolute_difference_in_changes_between_members_as_percent_of_their_mean_size": 7.3}, "RPBE against r²SCAN+rVV10": {"on_each_member's_sign": {"agree": 1, "disagree": 2}, "on_each_pair's_order": {"agree": 2, "disagree": 0, "too_close_to_tell": 1}, "mean_difference": 1.11, "mean_absolute_difference_as_percent_of_the_mean_size": 101.2, "mean_absolute_difference_in_changes_between_members_as_percent_of_their_mean_size": 22.7}}}, {"quantity": "the reaction energy, in eV", "methods_and_checks": ["A model of a step in thermal atomic layer etching. Materials and reagents are varied systematically, so this pair needn't be a known or workable etch. A star marks what is bound to the surface. Each gas is the one written molecule, though some would condense or form dimers, as those of Al and Ga do strongly. Plane-wave PAW DFT on slabs in the DFT code, with no zero-point terms. A learned potential proposed the structures, r²SCAN+rVV10 converged them, and any other method is a single point on those. This sort of step hasn't been checked against measurements on surfaces. RPBE has no dispersion term, so can put a state that dispersion binds, as it does a large adsorbed molecule, far too high. The methods' agreement is therefore also counted without it. A search with twice the effort and another seed led DFT to a highest saddle or a product over 0.1 eV lower in 8 of 28 repeated cases (by up to 1.19 eV), and to another sort of outcome in 3. On bare oxides alone, it found a lower one in 4 of 7. Products in which the halogen has also taken the site of one of the surface's O weren't sought, so the series leave out the few that turned up. "], "members": [{"member": "BF₃", "note": "O* + BF₃ → O–BF₂* + F*. It's to the lowest product that was found, and not the path's own. Its own record lists a doubt. In the lowest product the gas's B is still only 2.3 Å from the F that it has handed over, and that state lies barely below the path's end.", "r²SCAN+rVV10": -2.04, "HSE06-D3(BJ)": -1.89, "rev-vdW-DF2": -1.62, "RPBE": -0.91, "ωB97M-V": -2.08}, {"member": "CF₄", "note": "O* + CF₄ → O–CF₃* + F*. Its own record lists a doubt.", "r²SCAN+rVV10": -2.07, "HSE06-D3(BJ)": -1.91, "rev-vdW-DF2": -1.66, "RPBE": -0.9, "ωB97M-V": -2.14}, {"member": "COF₂", "note": "O* + COF₂ → O–COF* + F*. Its own record lists a doubt.", "r²SCAN+rVV10": -2.64, "HSE06-D3(BJ)": -2.49, "rev-vdW-DF2": -2.18, "RPBE": -1.37, "ωB97M-V": -2.7}, {"member": "MoF₆", "note": "O* + MoF₆ → O–MoF₅* + F*. HSE06-D3(BJ) is less sure here. It's to the lowest product that was found, and not the path's own. Its own record lists a doubt.", "r²SCAN+rVV10": -2.45, "HSE06-D3(BJ)": -2.47, "rev-vdW-DF2": -1.85, "RPBE": -0.78, "ωB97M-V": -2.54}, {"member": "NbF₅", "note": "O* + NbF₅ → O–NbF₄* + F*. The ligand lands beside the reacting atom. Its own record lists a doubt.", "r²SCAN+rVV10": -3.1, "HSE06-D3(BJ)": -2.91, "rev-vdW-DF2": -2.25, "RPBE": -0.73, "ωB97M-V": -3.13}, {"member": "PF₅", "note": "O* + PF₅ → O–PF₄* + F*. Its own record lists a doubt.", "r²SCAN+rVV10": -1.82, "HSE06-D3(BJ)": -1.77, "rev-vdW-DF2": -1.41, "RPBE": -0.56, "ωB97M-V": -1.9}, {"member": "SF₄", "note": "O* + SF₄ → O–SF₃* + F*. It's to the product of this one path. Its own record lists a doubt.", "r²SCAN+rVV10": -2.1, "HSE06-D3(BJ)": -1.98, "rev-vdW-DF2": -1.71, "RPBE": -0.91, "ωB97M-V": -2.11}, {"member": "SiF₄", "note": "O* + SiF₄ → O–SiF₃* + F*. It's to the lowest product that was found, and not the path's own. Its own record lists a doubt. r²SCAN+rVV10 chose that product, and in RPBE the path's own is lower.", "r²SCAN+rVV10": -1.93, "HSE06-D3(BJ)": -1.87, "rev-vdW-DF2": -1.45, "ωB97M-V": -2.02}, {"member": "TiF₄", "note": "O* + TiF₄ → O–TiF₃* + F*. Its own record lists a doubt.", "r²SCAN+rVV10": -2.15, "HSE06-D3(BJ)": -2.13, "rev-vdW-DF2": -1.57, "RPBE": -0.66, "ωB97M-V": -2.21}]}, {"quantity": "the adsorption energy, in eV", "methods_and_checks": ["A model of a step in thermal atomic layer etching. Materials and reagents are varied systematically, so this pair needn't be a known or workable etch. A star marks what is bound to the surface. Each gas is the one written molecule, though some would condense or form dimers, as those of Al and Ga do strongly. Plane-wave PAW DFT on slabs in the DFT code, with no zero-point terms. A learned potential proposed the structures, r²SCAN+rVV10 converged them, and any other method is a single point on those. This sort of step hasn't been checked against measurements on surfaces. RPBE has no dispersion term, so can put a state that dispersion binds, as it does a large adsorbed molecule, far too high. The methods' agreement is therefore also counted without it. A search with twice the effort and another seed led DFT to a highest saddle or a product over 0.1 eV lower in 8 of 28 repeated cases (by up to 1.19 eV), and to another sort of outcome in 3. On bare oxides alone, it found a lower one in 4 of 7. Products in which the halogen has also taken the site of one of the surface's O weren't sought, so the series leave out the few that turned up. "], "members": [{"member": "CF₄", "note": "O* + CF₄ → O–CF₃* + F*. Its own record lists a doubt.", "r²SCAN+rVV10": -0.47, "HSE06-D3(BJ)": -0.32, "rev-vdW-DF2": -0.28, "RPBE": 0.23, "ωB97M-V": -0.48}, {"member": "COF₂", "note": "O* + COF₂ → O–COF* + F*. The gas is bound as an adduct, by its C to the surface's O. Its own record lists a doubt.", "r²SCAN+rVV10": -1.73, "HSE06-D3(BJ)": -1.64, "rev-vdW-DF2": -1.31, "RPBE": -0.43, "ωB97M-V": -1.79}, {"member": "MoF₆", "note": "O* + MoF₆ → O–MoF₅* + F*. The gas is bound as an adduct, by its Mo to the surface's O. A ligand has all but passed to the surface. Its own record lists a doubt.", "r²SCAN+rVV10": -1.74, "HSE06-D3(BJ)": -1.58, "rev-vdW-DF2": -1.14, "RPBE": 0.01, "ωB97M-V": -1.74}, {"member": "NbF₅", "note": "O* + NbF₅ → O–NbF₄* + F*. The gas is bound as an adduct, by its Nb to the surface's O. A ligand has all but passed to the surface. The ligand lands beside the reacting atom. Its own record lists a doubt.", "r²SCAN+rVV10": -2.58, "HSE06-D3(BJ)": -2.35, "rev-vdW-DF2": -1.87, "RPBE": -0.5, "ωB97M-V": -2.63}, {"member": "PF₅", "note": "O* + PF₅ → O–PF₄* + F*. The gas is bound as an adduct, by its P to the surface's O. A ligand has all but passed to the surface. Its own record lists a doubt.", "r²SCAN+rVV10": -1.83, "HSE06-D3(BJ)": -1.7, "rev-vdW-DF2": -1.38, "RPBE": -0.37, "ωB97M-V": -1.88}, {"member": "SiF₄", "note": "O* + SiF₄ → O–SiF₃* + F*. The gas is bound as an adduct, by its Si to the surface's O. Its own record lists a doubt.", "r²SCAN+rVV10": -0.98, "HSE06-D3(BJ)": -0.9, "rev-vdW-DF2": -0.6, "RPBE": 0.25, "ωB97M-V": -1.0}, {"member": "TiF₄", "note": "O* + TiF₄ → O–TiF₃* + F*. The gas is bound as an adduct, by its Ti to the surface's O. A ligand has all but passed to the surface. Its own record lists a doubt.", "r²SCAN+rVV10": -2.21, "HSE06-D3(BJ)": -2.2, "rev-vdW-DF2": -1.7, "RPBE": -0.87, "ωB97M-V": -2.25}], "agreement": {"margin": 0.03, "all methods but RPBE": {"on_each_member's_sign": {"agree": 7, "disagree": 0}, "on_each_pair's_order": {"agree": 20, "disagree": 0, "too_close_to_tell": 1}}, "all methods": {"on_each_member's_sign": {"agree": 4, "disagree": 2, "too_close_to_tell": 1}, "on_each_pair's_order": {"agree": 17, "disagree": 2, "too_close_to_tell": 2}}, "HSE06-D3(BJ) against r²SCAN+rVV10": {"on_each_member's_sign": {"agree": 7, "disagree": 0}, "on_each_pair's_order": {"agree": 20, "disagree": 0, "too_close_to_tell": 1}, "mean_difference": 0.121, "mean_absolute_difference_as_percent_of_the_mean_size": 7.4, "mean_absolute_difference_in_changes_between_members_as_percent_of_their_mean_size": 9.9}, "rev-vdW-DF2 against r²SCAN+rVV10": {"on_each_member's_sign": {"agree": 7, "disagree": 0}, "on_each_pair's_order": {"agree": 20, "disagree": 0, "too_close_to_tell": 1}, "mean_difference": 0.466, "mean_absolute_difference_as_percent_of_the_mean_size": 28.2, "mean_absolute_difference_in_changes_between_members_as_percent_of_their_mean_size": 23.5}, "ωB97M-V against r²SCAN+rVV10": {"on_each_member's_sign": {"agree": 7, "disagree": 0}, "on_each_pair's_order": {"agree": 20, "disagree": 0, "too_close_to_tell": 1}, "mean_difference": -0.0329, "mean_absolute_difference_as_percent_of_the_mean_size": 2.0, "mean_absolute_difference_in_changes_between_members_as_percent_of_their_mean_size": 3.3}, "RPBE against r²SCAN+rVV10": {"on_each_member's_sign": {"agree": 4, "disagree": 2, "too_close_to_tell": 1}, "on_each_pair's_order": {"agree": 17, "disagree": 2, "too_close_to_tell": 2}, "mean_difference": 1.41, "mean_absolute_difference_as_percent_of_the_mean_size": 85.4, "mean_absolute_difference_in_changes_between_members_as_percent_of_their_mean_size": 60.1}}}]}